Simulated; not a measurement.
{"formula": "Ba2BiAt", "space_group": "R-3m", "property": "band gap", "method": {"name": "HSE06, without phonons or spin–orbit coupling, but for the values that name the coupling", "program": "dft", "known_error": "In our tests on 56 compounds of Tl, Pb or Bi, HSE06 without spin–orbit coupling missed the measured gap by 0.5 eV on average, and was usually too wide."}, "notes": ["The change that spin–orbit coupling makes to the gap is from HSE06 made self-consistent with it.", "In our tests on 16 gaps under 4 eV, HSE06 with the coupling was 0.2 eV narrower than measured on average, and it can be 1 eV narrower in an ionic crystal.", "Coordinates of k are in the reciprocal axes of the conventional cell.", "The remaining notes are on the crystal's structure and ground state.", "Nearly all the compounds of At from which the hull is built are copies of like elements' compounds, so a missing competing phase is likelier than usual.", "Spin–orbit coupling, left out unless a result names it, is strong in At. In our r²SCAN tests it raised four astatides' formation energies by 0.2 eV per At atom, lowered KAtF₄'s by as much, and narrowed the astatides' gaps by up to 0.9 eV.", "The ground state's two gaps alone don't show whether spin–orbit coupling has inverted the bands."], "caution": "Some of these results are doubtful; see the notes after them.", "values": {"band_gap_eV": 1.44, "gap_type": "indirect", "valence_top_at": "Γ", "conduction_bottom_at": "zone-boundary point k = (0, 0.5, 1)", "least_direct_gap_eV": 1.54, "least_direct_gap_at": "zone-boundary point k = (0, 0.5, 1)", "band_gap_with_spin_orbit_eV": 0.9, "least_direct_gap_with_spin_orbit_eV": 1.03}, "structure": {"cell": {"a": 5.129, "c": 25.035}, "sites": [["Ba", "6c", 0, 0, 0.261], ["Bi", "3a", 0, 0, 0], ["At", "3b", 0, 0, 0.5]], "relaxed_in": "r²SCAN+rVV10", "starting_structure": "a guess, made by putting other elements into another crystal's structure, with its cell estimated from like compounds, by learned potentials and a fit to DFT's volumes"}, "ground_state": {"method": "r²SCAN+rVV10", "program": "dft", "energy_above_hull_meV_per_atom": 0, "band_gap_eV": 1.15, "band_gap_with_spin_orbit_eV": 0.67, "magnetic_order": "none"}, "notes_on_the_results": {"notes": ["In so narrow a gap the coupling may have inverted the bands, which this calculation doesn't check."]}, "run_times": {"this_property": ["HSE06 single point with band energies (4 atoms, 108 k-points, bands at 2 k-points): 25 s on 16 vCPUs (AMD EPYC).", "HSE06+SOC single point (4 atoms, 108 k-points): 3.4 min on 16 vCPUs (AMD EPYC).", "Together these used 61 vCPU-minutes."]}}